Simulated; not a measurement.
{"series": "Selective deposition: MoCl₅ [molybdenum pentachloride] on a layer of BuPO₃H₂ [butylphosphonic acid] on each surface", "what_changes": "the surface", "about": "These values are gathered from the members' own records, and the series may have further members that aren't given here. A pair of members is compared in the methods that have both. The methods disagree on it if two put it in opposite orders, each by more than any stated margin, and it's otherwise too close to tell if one is within that margin. Signs are counted likewise. A percentage is null where the mean size is within the margin. Agreement between methods doesn't show that they're right.", "quantities": [{"quantity": "the whole precursor's adsorption energy on the full layer, in eV", "methods_and_checks": ["Plane-wave PAW DFT on slabs in the DFT code. Learned potentials proposed the structures, r²SCAN+rVV10 converged them, and any other method is a single point on those. Energies have no zero-point terms. Each member has the fastest of its searched reactions, by transition-state theory at 250 °C and 10 Pa, so the sort can change along the series. A product can fall back until its by-product leaves, or until a further step uses it up, which is assumed to take a second. An H atom that splits off an arriving molecule on a metal is assumed not to return. The layer is one packing in a small periodic cell, on an ideal slab, and a missing molecule repeats in every cell. A real layer has a range of gaps, and boundaries and dirt, and can spread aside to make room. A co-reactant can also change it, as by hydrolysing a silane's remaining ligands. So these numbers don't say whether a real film grows. No barrier in a layer has been checked against a measurement. Forty cases on layers were searched again, from another seed and with twice the effort. In r²SCAN+rVV10, 76 bound states moved by 0.06 eV on average (5% of the binding), and three were lower by 0.2 to 0.9 eV. 126 reactions' tops moved by 0.15 eV (13% of their mean distance from the gas's level): 12 were lower by 0.2 to 1.3 eV, and 14 higher by 0.2 to 1.0. So the fastest rate at 250 °C moved over a hundredfold on 17 of 75 faces. Both searches share their potentials and their rules for sites, and can miss the same path. These are calculated steps on ideal slabs, and no forecast of whether or where a film grows, even where the methods agree. A rule that we built on such steps called 22 of 50 published cases of selective deposition rightly (44%), where always saying “no selectivity” gets 25."], "members": [{"member": "Cu₂O(100) with 5.6 bridging OH per nm² (a model of copper's native oxide)", "note": "It's held by a transfer of charge, with no bond, and so this depends on its coverage.", "r²SCAN+rVV10": -0.85, "rev-vdW-DF2": -0.64, "optB88-vdW": -0.88, "HSE06-D3(BJ)": -0.57}, {"member": "Si(100)-(2×1), with one H on each dimer atom", "note": "Our H-terminated Si(100) is taken to keep all its H, but a dimer's loss of H₂ costs only 2.2 eV on average in r²SCAN+rVV10. So a hot face has some bare dimers, whose reactions are left out, and can outweigh those that are given.", "r²SCAN+rVV10": -0.64, "rev-vdW-DF2": -0.58, "optB88-vdW": -0.82, "HSE06-D3(BJ)": -0.58}, {"member": "amorphous Al₂O₃ with 7.2 OH per nm²", "r²SCAN+rVV10": -0.52, "rev-vdW-DF2": -0.47, "optB88-vdW": -0.69, "HSE06-D3(BJ)": -0.61}, {"member": "amorphous MoO₃ with 4.1 OH per nm² (a model of molybdenum's native oxide)", "r²SCAN+rVV10": -1.18, "rev-vdW-DF2": -0.99, "optB88-vdW": -1.28, "HSE06-D3(BJ)": -1.02}, {"member": "amorphous SiO₂ with 4.1 OH per nm²", "r²SCAN+rVV10": -0.8, "rev-vdW-DF2": -0.63, "optB88-vdW": -0.97, "HSE06-D3(BJ)": -0.9}, {"member": "amorphous Ta₂O₅ with 4.7 OH per nm²", "r²SCAN+rVV10": -0.62, "rev-vdW-DF2": -0.54, "optB88-vdW": -0.81, "HSE06-D3(BJ)": -0.71}, {"member": "amorphous TiO₂ with 4.1 OH per nm²", "r²SCAN+rVV10": -0.74, "rev-vdW-DF2": -0.69, "optB88-vdW": -0.96, "HSE06-D3(BJ)": -0.91}, {"member": "amorphous WO₃ with 4.1 OH per nm² (a model of tungsten's native oxide)", "r²SCAN+rVV10": -0.96, "rev-vdW-DF2": -0.72, "optB88-vdW": -0.98, "HSE06-D3(BJ)": -1.24}, {"member": "bare Mo(110)", "note": "It's held by a transfer of charge, with no bond, and so this depends on its coverage.", "r²SCAN+rVV10": -1.65, "rev-vdW-DF2": -1.32, "optB88-vdW": -1.53}, {"member": "bare Pt(111)", "r²SCAN+rVV10": -1.04, "rev-vdW-DF2": -0.8, "optB88-vdW": -1.06}, {"member": "bare TiN(100)", "note": "It's held by a transfer of charge, with no bond, and so this depends on its coverage.", "r²SCAN+rVV10": -1.33, "rev-vdW-DF2": -0.96, "optB88-vdW": -1.21}, {"member": "bare W(110)", "note": "It's held by a transfer of charge, with no bond, and so this depends on its coverage.", "r²SCAN+rVV10": -2.08, "rev-vdW-DF2": -1.72, "optB88-vdW": -1.96}, {"member": "bare cubic TaN(100), distorted", "note": "It's held by a transfer of charge, with no bond, and so this depends on its coverage. Our TaN(100) has only three planes, which may be too few. ", "r²SCAN+rVV10": -2.2, "rev-vdW-DF2": -1.59, "optB88-vdW": -2.0}, {"member": "hydroxylated monoclinic ZrO₂(-111), with 4.5 bridging OH per nm²", "r²SCAN+rVV10": -0.67, "rev-vdW-DF2": -0.57, "optB88-vdW": -0.86, "HSE06-D3(BJ)": -0.77}, {"member": "methylated amorphous SiO₂ (a model of SiOCH), with 2.8 Si–CH₃ and 1.4 OH per nm²", "r²SCAN+rVV10": -1.42, "rev-vdW-DF2": -1.3, "optB88-vdW": -1.44, "HSE06-D3(BJ)": -1.51}, {"member": "wurtzite CoO(0001) with 5.7 bridging OH per nm² (a model of cobalt's native oxide)", "note": "On the cobalt oxide, rev-vdW-DF2 and optB88-vdW nearly close the slab's gap (to 0.1 and 0.2 eV, against 0.9 in r²SCAN+rVV10 and 2.6 in HSE06-D3(BJ)), so their values there deserve less trust. For two layers' loss by heat they put the products 0.4 to 1.1 eV (18 to 36%) below r²SCAN+rVV10's, where HSE06-D3(BJ) put them 0.3 eV above.", "r²SCAN+rVV10": -1.95, "rev-vdW-DF2": -1.64, "optB88-vdW": -2.0, "HSE06-D3(BJ)": -1.4}]}, {"quantity": "the energy of the fastest reaction's top on the full layer, from the reactants, in eV"}, {"quantity": "the whole precursor's adsorption energy on the layer with one molecule missing, in eV", "methods_and_checks": ["Plane-wave PAW DFT on slabs in the DFT code. Learned potentials proposed the structures, r²SCAN+rVV10 converged them, and any other method is a single point on those. Energies have no zero-point terms. Each member has the fastest of its searched reactions, by transition-state theory at 250 °C and 10 Pa, so the sort can change along the series. A product can fall back until its by-product leaves, or until a further step uses it up, which is assumed to take a second. An H atom that splits off an arriving molecule on a metal is assumed not to return. The layer is one packing in a small periodic cell, on an ideal slab, and a missing molecule repeats in every cell. A real layer has a range of gaps, and boundaries and dirt, and can spread aside to make room. A co-reactant can also change it, as by hydrolysing a silane's remaining ligands. So these numbers don't say whether a real film grows. No barrier in a layer has been checked against a measurement. Forty cases on layers were searched again, from another seed and with twice the effort. In r²SCAN+rVV10, 76 bound states moved by 0.06 eV on average (5% of the binding), and three were lower by 0.2 to 0.9 eV. 126 reactions' tops moved by 0.15 eV (13% of their mean distance from the gas's level): 12 were lower by 0.2 to 1.3 eV, and 14 higher by 0.2 to 1.0. So the fastest rate at 250 °C moved over a hundredfold on 17 of 75 faces. Both searches share their potentials and their rules for sites, and can miss the same path. These are calculated steps on ideal slabs, and no forecast of whether or where a film grows, even where the methods agree. A rule that we built on such steps called 22 of 50 published cases of selective deposition rightly (44%), where always saying “no selectivity” gets 25."], "members": [{"member": "Cu₂O(100) with 5.6 bridging OH per nm² (a model of copper's native oxide)", "note": "It's held by a transfer of charge, with no bond, and so this depends on its coverage.", "r²SCAN+rVV10": -1.29, "rev-vdW-DF2": -0.94, "optB88-vdW": -1.27, "HSE06-D3(BJ)": -0.95}, {"member": "Si(100)-(2×1), with one H on each dimer atom", "note": "Our H-terminated Si(100) is taken to keep all its H, but a dimer's loss of H₂ costs only 2.2 eV on average in r²SCAN+rVV10. So a hot face has some bare dimers, whose reactions are left out, and can outweigh those that are given.", "r²SCAN+rVV10": -0.68, "rev-vdW-DF2": -0.64, "optB88-vdW": -0.88, "HSE06-D3(BJ)": -0.66}, {"member": "amorphous Al₂O₃ with 7.2 OH per nm²", "r²SCAN+rVV10": -1.52, "rev-vdW-DF2": -1.21, "optB88-vdW": -1.51, "HSE06-D3(BJ)": -1.58}, {"member": "amorphous MoO₃ with 4.1 OH per nm² (a model of molybdenum's native oxide)", "r²SCAN+rVV10": -1.06, "rev-vdW-DF2": -0.94, "optB88-vdW": -1.21, "HSE06-D3(BJ)": -1.18}, {"member": "amorphous SiO₂ with 4.1 OH per nm²", "r²SCAN+rVV10": -1.66, "rev-vdW-DF2": -1.53, "optB88-vdW": -1.87, "HSE06-D3(BJ)": -1.83}, {"member": "amorphous Ta₂O₅ with 4.7 OH per nm²", "r²SCAN+rVV10": -1.28, "rev-vdW-DF2": -0.94, "optB88-vdW": -1.29, "HSE06-D3(BJ)": -1.31}, {"member": "amorphous TiO₂ with 4.1 OH per nm²", "r²SCAN+rVV10": -1.22, "rev-vdW-DF2": -1.08, "optB88-vdW": -1.29, "HSE06-D3(BJ)": -1.31}, {"member": "amorphous WO₃ with 4.1 OH per nm² (a model of tungsten's native oxide)", "r²SCAN+rVV10": -1.02, "rev-vdW-DF2": -0.79, "optB88-vdW": -1.02, "HSE06-D3(BJ)": -1.32}, {"member": "bare Mo(110)", "note": "It's held by a transfer of charge, with no bond, and so this depends on its coverage.", "r²SCAN+rVV10": -2.31, "rev-vdW-DF2": -1.84, "optB88-vdW": -2.13}, {"member": "bare Pt(111)", "r²SCAN+rVV10": -2.05, "rev-vdW-DF2": -1.32, "optB88-vdW": -1.69}, {"member": "bare TiN(100)", "note": "It's held by a transfer of charge, with no bond, and so this depends on its coverage.", "r²SCAN+rVV10": -1.73, "rev-vdW-DF2": -1.26, "optB88-vdW": -1.6}, {"member": "bare W(110)", "note": "It's held by a transfer of charge, with no bond, and so this depends on its coverage.", "r²SCAN+rVV10": -2.66, "rev-vdW-DF2": -2.11, "optB88-vdW": -2.43}, {"member": "bare cubic TaN(100), distorted", "note": "It's held by a transfer of charge, with no bond, and so this depends on its coverage. Our TaN(100) has only three planes, which may be too few. ", "r²SCAN+rVV10": -2.45, "rev-vdW-DF2": -1.92, "optB88-vdW": -2.28}, {"member": "hydroxylated monoclinic ZrO₂(-111), with 4.5 bridging OH per nm²", "r²SCAN+rVV10": -0.69, "rev-vdW-DF2": -0.63, "optB88-vdW": -0.91, "HSE06-D3(BJ)": -0.83}, {"member": "wurtzite CoO(0001) with 5.7 bridging OH per nm² (a model of cobalt's native oxide)", "note": "On the cobalt oxide, rev-vdW-DF2 and optB88-vdW nearly close the slab's gap (to 0.1 and 0.2 eV, against 0.9 in r²SCAN+rVV10 and 2.6 in HSE06-D3(BJ)), so their values there deserve less trust. For two layers' loss by heat they put the products 0.4 to 1.1 eV (18 to 36%) below r²SCAN+rVV10's, where HSE06-D3(BJ) put them 0.3 eV above.", "r²SCAN+rVV10": -2.45, "rev-vdW-DF2": -1.65, "optB88-vdW": -2.03}]}, {"quantity": "the energy of the fastest reaction's top on the layer with one molecule missing, from the reactants, in eV"}]}